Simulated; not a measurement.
{"material": "P-4m2 HgCdTe₂(001) [zincblende (100)] on P-3m1 SnSe₂(0001)", "family": "junctions of semiconductors and insulators", "design": {"substrate": "SnSe2", "film": "HgCdTe2", "fit": 1}, "method": "One abrupt interface between two stoichiometric slabs in vacuum, at 0 K, with the film strained to the substrate. Indices are on the axes of each space group's standard setting. Each crystal was relaxed beforehand in r²SCAN+rVV10 in VASP. The learned potential PET-MAD ranked its faces and endings, and with D3 chose the arrangement, and but for magnetic metals and some other magnets set the film's thinning and inner displacements and each slab's far face, which DFT holds as they are. r²SCAN+rVV10 in our DFT code (PAW, 480 eV, dipole correction) relaxed up to 6 Å on each side of the interface, and the same atoms of each slab alone, for up to three pairs of endings. The values are those of the pair with the highest work of separation less the cost of its two cuts, which is the potential's less what the bare slabs gain in DFT. Band edges are those of the unstrained bulk crystals in HSE06, plus any spin–orbit shift from r²SCAN in VASP, lined up by the atoms' potentials in each slab's middle, and followed to the interface along any field there.", "check_against_measurements": {"summary": "The valence offsets were compared with published measurements on 103 pairs, whatever face was measured, and the conduction offsets on 40, many of them derived from measured gaps. They were 0.91 and 0.93 eV off (root mean square). Half of the valence offsets were within 0.38 eV, but 19 missed by over 1 eV, and the worst by 3.9 eV. Sorted afterwards, those with a face that is said to be made neutral by a partly filled plane, or with a warning of a field, did no better than predicting no change, and those with a gap of over 6 eV were about 1.2 eV off. The work and the dipole are unchecked. About a fifth of the library was added after this comparison: most of its magnets, ordered alloys and semimetals, every crystal of over 24 atoms, and those with Pr, Nd or a noble gas.", "properties": {"valence offset": {"bar": "missed, with a mean error in a change of 0.92 eV, against a bar of 0.35 and 1.76 for predicting no change", "least_change_taken_as_resolved": "0.95 eV"}, "conduction offset": {"bar": "missed, with a mean error in a change of 0.70 eV, against a bar of 0.35 and 1.42 for predicting no change", "least_change_taken_as_resolved": "0.95 eV"}}}, "warnings": ["Spin–orbit coupling may close or invert HgCdTe₂'s gap, which these edges don't allow for, so they may be out by a few tenths of an eV.", "Under this face, HgCdTe₂'s ordered cell has planes with unlike shares of Hg and Cd, where a random alloy's are alike. So its bare levels and the values belong to this ordering and ending, and needn't be the alloy's.", "HgCdTe₂ is a small ordered cell, which stands for a crystal whose mixed atoms are usually disordered. Its gap and band edges may differ from a random one's by a few tenths of an eV.", "Nothing tests how far the two crystals would react in time, or whether this interface could be grown. Other faces, endings or oxygen contents can give very different values."], "caution": "Some of these results are doubtful; see the notes after them.", "substrate": {"formula": "SnSe2", "space_group": "P-3m1", "lattice_lengths_A": [3.835, 3.835, 6.22], "face": "(0001)", "cells_in_the_ending": 1, "outer_planes_before_relaxing": "Se, Sn at 1.6 Å", "on_the_relaxed_bare_face": "each element's outermost atom lies at a depth of 0.0 Å for Se and 1.6 Å for Sn", "hse06_gap_eV": 1.27, "r2scan_rvv10_gap_without_spin_orbit_coupling_eV": 0.89, "spin_orbit_coupling_included": true, "bare_ionisation_energy_eV": 6.45, "bare_electron_affinity_eV": 5.18}, "film": {"formula": "HgCdTe2", "space_group": "P-4m2", "lattice_lengths_A": [4.609, 4.609, 6.555], "face": "(001)", "cells_in_the_ending": 2, "outer_planes_before_relaxing": "Hg, Te₂ at 1.6 Å", "on_the_relaxed_bare_face": "each element's outermost atom lies at a depth of 0.0 Å for Hg, 0.1 Å for Te and 1.8 Å for Cd", "note": "The lattice lengths are the unstrained crystal's, and the bare levels the strained film's.", "hse06_gap_eV": 0.43, "r2scan_rvv10_gap_without_spin_orbit_coupling_eV": 0.29, "spin_orbit_coupling_included": true, "bare_ionisation_energy_eV": 5.04, "bare_electron_affinity_eV": 4.61}, "fit": "6 cells of HgCdTe₂(001) on 10 of SnSe₂(0001), with [1-10] along [1-100], in 127.3 Å² and 216 atoms; the film is strained by +1.9% and −1.9% in the plane and +0.1% along its normal", "values": {"valence_offset_eV": 1.17, "conduction_offset_eV": 0.33, "work_of_separation_J_per_m2": 0.24, "shortest_distance_across_A": 3.26, "interface_dipole_eV": -0.24, "alignment": "staggered (type II), with the lower conduction edge in SnSe₂ and the higher valence edge in HgCdTe₂"}, "standard_errors": {"valence_offset_eV": 0.2, "conduction_offset_eV": 0.2, "interface_dipole_eV": 0.2}, "definitions": {"valence_offset_eV": "The film's valence edge less the substrate's.", "conduction_offset_eV": "The film's conduction edge less the substrate's.", "work_of_separation_J_per_m2": "The energy to part the interface into two relaxed slabs, with the film still strained.", "shortest_distance_across_A": "The shortest distance between an atom of the substrate and one of the film.", "interface_dipole_eV": "How far joining raises the film's levels against the substrate's, from where a common vacuum level puts them.", "standard_errors": "Rough allowances for tied endings, a field in a slab, charge in r²SCAN's bands or a semimetal's gap on the k-mesh. They aren't statistical, and leave out the method's own error."}, "search": ["the learned potential PET-MAD, with D3's dispersion, relaxed 32 placings, and has a work of separation of 0.27 J/m² for this one", "SnSe₂ ends, before relaxing and in one cell of its face, in Se, Sn at 1.6 Å", "HgCdTe₂(001) is made neutral by a partly filled outer plane, and ends, before relaxing and in 2 cells of its face, in Hg, Te₂ at 1.6 Å", "HgCdTe₂'s indices are on its ordered cell's axes, and its (001) is the (100) face of its parent zincblende"], "other_endings": [], "bonding": "shortest distance across 3.26 Å (Hg–Se, the film's atom first); contacts within 1.17 times their covalent radii and 0.7 Å of both atoms' shortest: none", "structure": {"cell_A": [[0.0, 6.642, 0.0], [-19.173, 0.0, 0.0], [0.0, 0.0, 61.44]], "symbols": "Se Sn Se Se Sn Se Se Sn Se Se Sn Se Se Sn Se Se Sn Se Se Sn Se Se Sn Se Se Sn Se Se Sn Se Se Sn Se Se Sn Se Se Sn Se Se Sn Se Se Sn Se Se Sn Se Se Sn Se Se Sn Se Se Sn Se Se Sn Se Se Sn Se Se Sn Se Se Sn Se Se Sn Se Se Sn Se Se Sn Se Se Sn Se Se Sn Se Se Sn Se Se Sn Se Se Sn Se Se Sn Se Se Sn Se Se Sn Se Se Sn Se Se Sn Se Se Sn Se Se Sn Se Se Sn Se Se Sn Se Hg Te Te Cd Cd Te Te Hg Hg Te Te Cd Cd Te Te Hg Hg Te Te Cd Cd Te Te Hg Hg Te Te Cd Cd Te Te Hg Hg Te Te Cd Cd Te Te Hg Hg Te Te Cd Cd Te Te Hg Hg Te Te Cd Cd Te Te Hg Hg Te Te Cd Cd Te Te Hg Hg Te Te Cd Cd Te Te Hg Hg Te Te Cd Cd Te Te Hg Hg Te Te Cd Cd Te Te Hg Hg Te Te Cd Cd Te Te Hg", "substrate_atoms": 120, "positions_from_the_learned_potential_A": [[-13.41, 1.11, 6.57], [-15.33, 0.0, 8.14], [-15.33, 2.22, 9.71], [-13.42, 1.11, 12.74], [-15.34, 0.0, 14.32], [-15.34, 2.21, 15.89], [-13.42, 1.11, 18.96], [-15.34, 0.0, 20.54], [-15.34, 2.21, 22.11], [-13.43, 1.1, 25.16], [-15.35, 6.61, 26.7], [-15.35, 2.21, 28.27], [-15.33, 4.43, 6.57], [-17.25, 3.32, 8.14], [-17.25, 5.54, 9.71], [-15.34, 4.43, 12.74], [-17.26, 3.32, 14.32], [-17.26, 5.53, 15.89], [-15.34, 4.43, 18.96], [-17.26, 3.32, 20.54], [-17.26, 5.53, 22.11], [-15.35, 4.41, 25.14], [-17.27, 3.31, 26.71], [-17.25, 5.54, 28.3], [-9.58, 1.11, 6.57], [-11.5, 0.0, 8.14], [-11.5, 2.22, 9.71], [-9.59, 1.11, 12.74], [-11.5, 0.0, 14.32], [-11.5, 2.21, 15.89], [-9.59, 1.11, 18.96], [-11.5, 0.0, 20.54], [-11.5, 2.21, 22.11], [-9.58, 1.1, 25.15], [-11.5, 6.62, 26.72], [-11.51, 2.17, 28.29], [-11.5, 4.43, 6.57], [-13.41, 3.32, 8.14], [-13.42, 5.54, 9.71], [-11.5, 4.43, 12.74], [-13.42, 3.32, 14.32], [-13.42, 5.53, 15.89], [-11.5, 4.43, 18.96], [-13.42, 3.32, 20.54], [-13.42, 5.53, 22.11], [-11.5, 4.42, 25.14], [-13.41, 3.32, 26.69], [-13.43, 5.5, 28.29], [-5.74, 1.11, 6.57], [-7.66, 0.0, 8.14], [-7.66, 2.22, 9.71], [-5.75, 1.11, 12.74], [-7.67, 0.0, 14.32], [-7.67, 2.21, 15.89], [-5.75, 1.11, 18.96], [-7.67, 0.0, 20.54], [-7.67, 2.21, 22.11], [-5.76, 1.11, 25.16], [-7.68, 6.63, 26.73], [-7.67, 2.23, 28.3], [-7.66, 4.43, 6.57], [-9.58, 3.32, 8.14], [-9.58, 5.54, 9.71], [-7.67, 4.43, 12.74], [-9.59, 3.32, 14.32], [-9.59, 5.53, 15.89], [-7.67, 4.43, 18.96], [-9.59, 3.32, 20.54], [-9.59, 5.53, 22.11], [-7.68, 4.43, 25.14], [-9.59, 3.31, 26.71], [-9.59, 5.52, 28.31], [-1.91, 1.11, 6.57], [-3.83, 0.0, 8.14], [-3.83, 2.22, 9.71], [-1.92, 1.11, 12.74], [-3.83, 0.0, 14.32], [-3.83, 2.21, 15.89], [-1.92, 1.11, 18.96], [-3.83, 0.0, 20.54], [-3.83, 2.21, 22.11], [-1.91, 1.09, 25.15], [-3.84, 6.6, 26.69], [-3.83, 2.18, 28.26], [-3.83, 4.43, 6.57], [-5.74, 3.32, 8.14], [-5.75, 5.54, 9.71], [-3.83, 4.43, 12.74], [-5.75, 3.32, 14.32], [-5.75, 5.53, 15.89], [-3.83, 4.43, 18.96], [-5.75, 3.32, 20.54], [-5.75, 5.53, 22.11], [-3.85, 4.4, 25.13], [-5.77, 3.33, 26.7], [-5.76, 5.53, 28.29], [-17.25, 1.11, 6.57], [-19.16, 0.0, 8.14], [-19.17, 2.22, 9.71], [-17.26, 1.11, 12.74], [0.0, 0.0, 14.32], [0.0, 2.21, 15.89], [-17.26, 1.11, 18.96], [0.0, 0.0, 20.54], [0.0, 2.21, 22.11], [-17.26, 1.1, 25.15], [-0.0, 6.63, 26.73], [-0.01, 2.2, 28.3], [-19.16, 4.43, 6.57], [-1.91, 3.32, 8.14], [-1.91, 5.54, 9.71], [0.0, 4.43, 12.74], [-1.92, 3.32, 14.32], [-1.92, 5.53, 15.89], [0.0, 4.43, 18.96], [-1.92, 3.32, 20.54], [-1.92, 5.53, 22.11], [-19.17, 4.43, 25.14], [-1.9, 3.3, 26.69], [-1.93, 5.48, 28.29], [-12.8, 5.51, 54.87], [-8.25, 3.63, 54.76], [-10.96, 0.75, 54.75], [-12.8, 2.19, 53.08], [-9.61, 5.51, 53.04], [-11.21, 3.84, 51.42], [-7.99, 0.52, 51.42], [-12.79, 5.5, 49.78], [-9.6, 2.18, 49.78], [-8.0, 3.84, 48.13], [-11.19, 0.52, 48.13], [-12.79, 2.18, 46.5], [-9.6, 5.5, 46.5], [-11.19, 3.84, 44.86], [-8.0, 0.52, 44.86], [-12.79, 5.5, 43.21], [-9.6, 2.18, 43.21], [-8.0, 3.84, 41.57], [-11.19, 0.52, 41.57], [-12.79, 2.18, 39.93], [-9.6, 5.5, 39.93], [-11.19, 3.84, 38.3], [-8.0, 0.52, 38.3], [-12.79, 5.5, 36.65], [-9.6, 2.18, 36.65], [-8.01, 3.83, 35.02], [-11.18, 0.53, 35.02], [-12.79, 2.2, 33.38], [-9.59, 5.5, 33.36], [-11.43, 4.08, 31.7], [-7.77, 0.28, 31.68], [-9.61, 2.18, 31.44], [-6.41, 5.51, 54.87], [-1.86, 3.63, 54.76], [-4.57, 0.75, 54.75], [-6.41, 2.19, 53.08], [-3.22, 5.51, 53.04], [-4.82, 3.84, 51.42], [-1.6, 0.52, 51.42], [-6.4, 5.5, 49.78], [-3.21, 2.18, 49.78], [-1.61, 3.84, 48.13], [-4.8, 0.52, 48.13], [-6.4, 2.18, 46.5], [-3.21, 5.5, 46.5], [-4.8, 3.84, 44.86], [-1.61, 0.52, 44.86], [-6.4, 5.5, 43.21], [-3.21, 2.18, 43.21], [-1.61, 3.84, 41.57], [-4.8, 0.52, 41.57], [-6.4, 2.18, 39.93], [-3.21, 5.5, 39.93], [-4.8, 3.84, 38.3], [-1.61, 0.52, 38.3], [-6.4, 5.5, 36.65], [-3.21, 2.18, 36.65], [-1.62, 3.85, 35.02], [-4.79, 0.51, 35.02], [-6.4, 2.15, 33.38], [-3.19, 5.51, 33.34], [-5.07, 4.07, 31.74], [-1.37, 0.33, 31.69], [-3.24, 2.19, 31.39], [-0.02, 5.51, 54.87], [-14.64, 3.63, 54.76], [-17.35, 0.75, 54.75], [-0.02, 2.19, 53.08], [-16.0, 5.51, 53.04], [-17.61, 3.84, 51.42], [-14.38, 0.52, 51.42], [-0.01, 5.5, 49.78], [-15.99, 2.18, 49.78], [-14.39, 3.84, 48.13], [-17.59, 0.52, 48.13], [-0.01, 2.18, 46.5], [-15.99, 5.5, 46.5], [-17.59, 3.84, 44.86], [-14.39, 0.52, 44.86], [-0.01, 5.5, 43.21], [-15.99, 2.18, 43.21], [-14.39, 3.84, 41.57], [-17.59, 0.52, 41.57], [-0.01, 2.18, 39.93], [-15.99, 5.5, 39.93], [-17.59, 3.84, 38.3], [-14.39, 0.52, 38.3], [-0.01, 5.5, 36.65], [-15.99, 2.18, 36.65], [-14.41, 3.84, 35.02], [-17.57, 0.52, 35.02], [-0.01, 2.18, 33.39], [-16.0, 5.5, 33.34], [-17.83, 4.04, 31.7], [-14.13, 0.29, 31.72], [-15.97, 2.18, 31.4]], "relaxed_positions_A": [[-13.41, 1.11, 6.57], [-15.33, 0.0, 8.14], [-15.33, 2.22, 9.71], [-13.42, 1.11, 12.74], [-15.34, 0.0, 14.32], [-15.34, 2.21, 15.89], [-13.42, 1.11, 18.96], [-15.34, 0.0, 20.54], [-15.34, 2.21, 22.11], [-13.43, 1.09, 25.15], [-15.35, 6.62, 26.71], [-15.34, 2.21, 28.28], [-15.33, 4.43, 6.57], [-17.25, 3.32, 8.14], [-17.25, 5.54, 9.71], [-15.34, 4.43, 12.74], [-17.26, 3.32, 14.32], [-17.26, 5.53, 15.89], [-15.34, 4.43, 18.96], [-17.26, 3.32, 20.54], [-17.26, 5.53, 22.11], [-15.35, 4.41, 25.13], [-17.26, 3.31, 26.72], [-17.24, 5.54, 28.3], [-9.58, 1.11, 6.57], [-11.5, 0.0, 8.14], [-11.5, 2.22, 9.71], [-9.59, 1.11, 12.74], [-11.5, 0.0, 14.32], [-11.5, 2.21, 15.89], [-9.59, 1.11, 18.96], [-11.5, 0.0, 20.54], [-11.5, 2.21, 22.11], [-9.58, 1.1, 25.16], [-11.5, 6.62, 26.72], [-11.51, 2.17, 28.29], [-11.5, 4.43, 6.57], [-13.41, 3.32, 8.14], [-13.42, 5.54, 9.71], [-11.5, 4.43, 12.74], [-13.42, 3.32, 14.32], [-13.42, 5.53, 15.89], [-11.5, 4.43, 18.96], [-13.42, 3.32, 20.54], [-13.42, 5.53, 22.11], [-11.49, 4.41, 25.14], [-13.42, 3.32, 26.69], [-13.43, 5.49, 28.28], [-5.74, 1.11, 6.57], [-7.66, 0.0, 8.14], [-7.66, 2.22, 9.71], [-5.75, 1.11, 12.74], [-7.67, 0.0, 14.32], [-7.67, 2.21, 15.89], [-5.75, 1.11, 18.96], [-7.67, 0.0, 20.54], [-7.67, 2.21, 22.11], [-5.77, 1.1, 25.15], [-7.68, 6.63, 26.74], [-7.67, 2.23, 28.31], [-7.66, 4.43, 6.57], [-9.58, 3.32, 8.14], [-9.58, 5.54, 9.71], [-7.67, 4.43, 12.74], [-9.59, 3.32, 14.32], [-9.59, 5.53, 15.89], [-7.67, 4.43, 18.96], [-9.59, 3.32, 20.54], [-9.59, 5.53, 22.11], [-7.68, 4.43, 25.14], [-9.59, 3.31, 26.73], [-9.59, 5.52, 28.32], [-1.91, 1.11, 6.57], [-3.83, 0.0, 8.14], [-3.83, 2.22, 9.71], [-1.92, 1.11, 12.74], [-3.83, 0.0, 14.32], [-3.83, 2.21, 15.89], [-1.92, 1.11, 18.96], [-3.83, 0.0, 20.54], [-3.83, 2.21, 22.11], [-1.91, 1.09, 25.14], [-3.84, 6.61, 26.69], [-3.84, 2.18, 28.26], [-3.83, 4.43, 6.57], [-5.74, 3.32, 8.14], [-5.75, 5.54, 9.71], [-3.83, 4.43, 12.74], [-5.75, 3.32, 14.32], [-5.75, 5.53, 15.89], [-3.83, 4.43, 18.96], [-5.75, 3.32, 20.54], [-5.75, 5.53, 22.11], [-3.85, 4.4, 25.13], [-5.77, 3.32, 26.71], [-5.75, 5.54, 28.29], [-17.25, 1.11, 6.57], [-19.16, 0.0, 8.14], [-19.17, 2.22, 9.71], [-17.26, 1.11, 12.74], [0.0, 0.0, 14.32], [0.0, 2.21, 15.89], [-17.26, 1.11, 18.96], [0.0, 0.0, 20.54], [0.0, 2.21, 22.11], [-17.27, 1.1, 25.15], [-0.0, 6.63, 26.74], [-0.01, 2.2, 28.31], [-19.16, 4.43, 6.57], [-1.91, 3.32, 8.14], [-1.91, 5.54, 9.71], [0.0, 4.43, 12.74], [-1.92, 3.32, 14.32], [-1.92, 5.53, 15.89], [0.0, 4.43, 18.96], [-1.92, 3.32, 20.54], [-1.92, 5.53, 22.11], [-19.16, 4.43, 25.15], [-1.91, 3.31, 26.7], [-1.94, 5.48, 28.28], [-12.8, 5.51, 54.88], [-8.25, 3.63, 54.77], [-10.96, 0.75, 54.76], [-12.81, 2.19, 53.09], [-9.61, 5.51, 53.05], [-11.22, 3.84, 51.43], [-7.99, 0.52, 51.43], [-12.79, 5.5, 49.79], [-9.6, 2.18, 49.79], [-8.0, 3.84, 48.14], [-11.2, 0.52, 48.14], [-12.79, 2.18, 46.51], [-9.6, 5.5, 46.51], [-11.2, 3.84, 44.87], [-8.0, 0.52, 44.87], [-12.79, 5.5, 43.22], [-9.6, 2.18, 43.22], [-8.0, 3.84, 41.58], [-11.2, 0.52, 41.58], [-12.79, 2.18, 39.94], [-9.6, 5.5, 39.94], [-11.2, 3.84, 38.31], [-8.0, 0.52, 38.31], [-12.79, 5.5, 36.66], [-9.6, 2.18, 36.66], [-8.01, 3.83, 35.03], [-11.18, 0.53, 35.03], [-12.78, 2.2, 33.39], [-9.6, 5.5, 33.38], [-11.43, 4.09, 31.69], [-7.77, 0.28, 31.69], [-9.6, 2.18, 31.46], [-6.41, 5.51, 54.88], [-1.86, 3.63, 54.77], [-4.57, 0.75, 54.76], [-6.41, 2.19, 53.09], [-3.22, 5.51, 53.05], [-4.82, 3.84, 51.43], [-1.6, 0.52, 51.43], [-6.4, 5.5, 49.79], [-3.21, 2.18, 49.79], [-1.61, 3.84, 48.14], [-4.8, 0.52, 48.14], [-6.4, 2.18, 46.51], [-3.21, 5.5, 46.51], [-4.8, 3.84, 44.87], [-1.61, 0.52, 44.87], [-6.4, 5.5, 43.22], [-3.21, 2.18, 43.22], [-1.61, 3.84, 41.58], [-4.8, 0.52, 41.58], [-6.4, 2.18, 39.94], [-3.21, 5.5, 39.94], [-4.8, 3.84, 38.31], [-1.61, 0.52, 38.31], [-6.4, 5.5, 36.66], [-3.21, 2.18, 36.66], [-1.63, 3.84, 35.03], [-4.79, 0.52, 35.03], [-6.41, 2.16, 33.39], [-3.2, 5.51, 33.37], [-5.05, 4.07, 31.74], [-1.35, 0.32, 31.71], [-3.21, 2.19, 31.46], [-0.02, 5.51, 54.88], [-14.64, 3.63, 54.77], [-17.35, 0.75, 54.76], [-0.02, 2.19, 53.09], [-16.0, 5.51, 53.05], [-17.61, 3.84, 51.43], [-14.38, 0.52, 51.43], [-0.01, 5.5, 49.79], [-15.99, 2.18, 49.79], [-14.39, 3.84, 48.14], [-17.59, 0.52, 48.14], [-0.01, 2.18, 46.51], [-15.99, 5.5, 46.51], [-17.59, 3.84, 44.87], [-14.39, 0.52, 44.87], [-0.01, 5.5, 43.22], [-15.99, 2.18, 43.22], [-14.39, 3.84, 41.58], [-17.59, 0.52, 41.58], [-0.01, 2.18, 39.94], [-15.99, 5.5, 39.94], [-17.59, 3.84, 38.31], [-14.39, 0.52, 38.31], [-0.01, 5.5, 36.66], [-15.99, 2.18, 36.66], [-14.41, 3.84, 35.03], [-17.57, 0.52, 35.03], [-0.01, 2.18, 33.42], [-16.0, 5.49, 33.37], [-17.84, 4.05, 31.72], [-14.14, 0.3, 31.73], [-15.99, 2.17, 31.47]], "largest_force_eV_per_A": 0.026}, "notes_on_the_results": {"warnings": ["HgCdTe₂'s bare levels, and so the dipole, are those of its partly filled plane, and may be far from a real surface's. So may the line-up, where the crystals hardly bond.", "In r²SCAN's narrower gaps the two crystals' bands overlap, so charge that passes between them may make the offsets too small.", "The joined cell has rearranged, moving an atom of Hg in HgCdTe₂ by 1.4 Å, and another search could end elsewhere.", "Alone, the slab of HgCdTe₂ has rearranged, moving an atom of Hg by 1.5 Å, much as in the joined cell. Its bare levels are that slab's, and the work is measured against it."]}, "run_times": ["structure search with the learned potential PET-MAD and D3 (216 atoms): 490 s on 16 vCPUs (AMD EPYC).", "r²SCAN+rVV10 potentials and edges of a bulk crystal in our DFT code, 2 runs (3 to 4 atoms): 4 to 5 s each on 16 vCPUs (AMD EPYC, Intel Xeon).", "HSE06 band edges of a bulk crystal in our DFT code, 2 runs (3 to 4 atoms): 6 to 8 s each on 16 vCPUs (AMD EPYC).", "r²SCAN+rVV10 relaxation of a slab in our DFT code (216 atoms): 929 s on 60 vCPUs (Intel Xeon).", "r²SCAN+rVV10 single point of a slab in our DFT code (216 atoms): 623 s on 60 vCPUs (Intel Xeon).", "r²SCAN+rVV10 relaxation of a slab in our DFT code, 2 runs (96 to 120 atoms): 175 to 879 s each on 16 vCPUs (AMD EPYC, Intel Xeon).", "r²SCAN+rVV10 single point of a slab in our DFT code, 2 runs (96 to 120 atoms): 226 to 258 s each on 16 vCPUs (AMD EPYC, Intel Xeon)."]}